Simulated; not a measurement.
{"series": "Ideal strengths of wurtzite GaP", "what_changes": "the load", "about": "These values are gathered from the members' own records, and the series may have further members that aren't given here. A pair of members is compared in the methods that have both. The methods disagree on it if two put it in opposite orders, each by more than any stated margin, and it's otherwise too close to tell if one is within that margin. Signs are counted likewise. A percentage is null where the mean size is within the margin. Agreement between methods doesn't show that they're right.", "quantities": [{"quantity": "the peak stress, in GPa", "methods_and_checks": [{"for": ["tension along [0 0 0 1]", "tension along [1 0 -1 0]", "tension along [2 -1 -1 0]"], "about": "The ideal strength is the first peak of the true stress against the engineering strain, along a path that keeps the cell's periodicity and the symmetry that the load leaves. It is an upper bound for a crystal with no defects, and real ones usually fail far below it. Each functional followed its own path in VASP 6.6.1 (a patched build), but any value of HSE06's is an estimate from a single point. On the cases calculated so far, the main method missed its check against published measurements, most of them taken from abstracts or at second hand: the limit in tension should be at least the strength of the best whiskers, nanowires and sheets, and was 2.4 times that at the median of 31 axes. But it was over 10% below in 5, mostly fcc metals along [1 1 0], whose measurements are themselves doubtful. Over all, the order was right in 84% of the pairs whose measurements differ by over 30%."}, {"for": ["shear on (0 0 0 1) along [1 -1 0 0]", "shear on (0 0 0 1) along [2 -1 -1 0]", "shear on (1 0 -1 0) along [-1 2 -1 0]"], "about": "The ideal strength is the first peak of the true stress against the engineering strain, along a path that keeps the cell's periodicity and the symmetry that the load leaves. It is an upper bound for a crystal with no defects, and real ones usually fail far below it. Each functional followed its own path in VASP 6.6.1 (a patched build), but any value of HSE06's is an estimate from a single point. On the cases calculated so far, the main method missed its check against published measurements, most of them taken from abstracts or at second hand: a crystal's lowest limit in shear differed from the stress at an indenter's first pop-in by 38% (1.9 GPa) at the median of 22 crystals, and was the higher in 12, and the order was right in 83% of the pairs whose measurements differ by over 30%."}], "members": [{"member": "tension along [0 0 0 1]", "r2SCAN": 16.4, "PBEsol": 16.2, "RPBE": 12.5, "HSE06": 16.5}, {"member": "tension along [1 0 -1 0]", "r2SCAN": 16.5, "PBEsol": 16.0, "RPBE": 12.8, "HSE06": 16.7}, {"member": "tension along [2 -1 -1 0]", "r2SCAN": 17.2, "PBEsol": 15.4, "RPBE": 14.0, "HSE06": 17.8}, {"member": "shear on (0 0 0 1) along [1 -1 0 0]", "r2SCAN": 9.91, "PBEsol": 8.17, "RPBE": 8.39, "HSE06": 9.94}, {"member": "shear on (0 0 0 1) along [2 -1 -1 0]", "r2SCAN": 9.72, "PBEsol": 8.06, "RPBE": 8.23, "HSE06": 9.9}, {"member": "shear on (1 0 -1 0) along [-1 2 -1 0]", "r2SCAN": 10.4, "PBEsol": 8.65, "RPBE": 8.79, "HSE06": 10.7}], "agreement": {"margin": 0.2, "all methods": {"on_each_member's_sign": {"agree": 6, "disagree": 0}, "on_each_pair's_order": {"agree": 11, "disagree": 2, "too_close_to_tell": 2}}, "PBEsol against r2SCAN": {"on_each_member's_sign": {"agree": 6, "disagree": 0}, "on_each_pair's_order": {"agree": 11, "disagree": 2, "too_close_to_tell": 2}, "mean_difference": -1.27, "mean_absolute_difference_as_percent_of_the_mean_size": 9.5, "mean_absolute_difference_in_changes_between_members_as_percent_of_their_mean_size": 18.7}, "RPBE against r2SCAN": {"on_each_member's_sign": {"agree": 6, "disagree": 0}, "on_each_pair's_order": {"agree": 13, "disagree": 0, "too_close_to_tell": 2}, "mean_difference": -2.57, "mean_absolute_difference_as_percent_of_the_mean_size": 19.2, "mean_absolute_difference_in_changes_between_members_as_percent_of_their_mean_size": 31.9}, "HSE06 against r2SCAN": {"on_each_member's_sign": {"agree": 6, "disagree": 0}, "on_each_pair's_order": {"agree": 13, "disagree": 0, "too_close_to_tell": 2}, "mean_difference": 0.235, "mean_absolute_difference_as_percent_of_the_mean_size": 1.8, "mean_absolute_difference_in_changes_between_members_as_percent_of_their_mean_size": 5.5}}}, {"quantity": "the strain at the peak, in per cent", "methods_and_checks": [{"for": ["tension along [0 0 0 1]", "tension along [1 0 -1 0]", "tension along [2 -1 -1 0]"], "about": "The ideal strength is the first peak of the true stress against the engineering strain, along a path that keeps the cell's periodicity and the symmetry that the load leaves. It is an upper bound for a crystal with no defects, and real ones usually fail far below it. Each functional followed its own path in VASP 6.6.1 (a patched build), but any value of HSE06's is an estimate from a single point. On the cases calculated so far, the main method missed its check against published measurements, most of them taken from abstracts or at second hand: the limit in tension should be at least the strength of the best whiskers, nanowires and sheets, and was 2.4 times that at the median of 31 axes. But it was over 10% below in 5, mostly fcc metals along [1 1 0], whose measurements are themselves doubtful. Over all, the order was right in 84% of the pairs whose measurements differ by over 30%."}, {"for": ["shear on (0 0 0 1) along [1 -1 0 0]", "shear on (0 0 0 1) along [2 -1 -1 0]", "shear on (1 0 -1 0) along [-1 2 -1 0]"], "about": "The ideal strength is the first peak of the true stress against the engineering strain, along a path that keeps the cell's periodicity and the symmetry that the load leaves. It is an upper bound for a crystal with no defects, and real ones usually fail far below it. Each functional followed its own path in VASP 6.6.1 (a patched build), but any value of HSE06's is an estimate from a single point. On the cases calculated so far, the main method missed its check against published measurements, most of them taken from abstracts or at second hand: a crystal's lowest limit in shear differed from the stress at an indenter's first pop-in by 38% (1.9 GPa) at the median of 22 crystals, and was the higher in 12, and the order was right in 83% of the pairs whose measurements differ by over 30%."}], "members": [{"member": "tension along [0 0 0 1]", "r2SCAN": 15.0, "PBEsol": 15.0, "RPBE": 13.8}, {"member": "tension along [1 0 -1 0]", "r2SCAN": 17.5, "PBEsol": 17.5, "RPBE": 15.0}, {"member": "tension along [2 -1 -1 0]", "r2SCAN": 27.5, "PBEsol": 25.0, "RPBE": 27.5}, {"member": "shear on (0 0 0 1) along [1 -1 0 0]", "r2SCAN": 31.5, "PBEsol": 28.0, "RPBE": 31.5}, {"member": "shear on (0 0 0 1) along [2 -1 -1 0]", "r2SCAN": 29.8, "PBEsol": 28.0, "RPBE": 28.0}, {"member": "shear on (1 0 -1 0) along [-1 2 -1 0]", "r2SCAN": 28.0, "PBEsol": 26.4, "RPBE": 28.0}], "agreement": {"margin": 2.0, "all methods": {"on_each_member's_sign": {"agree": 6, "disagree": 0}, "on_each_pair's_order": {"agree": 9, "disagree": 0, "too_close_to_tell": 6}}, "PBEsol against r2SCAN": {"on_each_member's_sign": {"agree": 6, "disagree": 0}, "on_each_pair's_order": {"agree": 11, "disagree": 0, "too_close_to_tell": 4}, "mean_difference": -1.57, "mean_absolute_difference_as_percent_of_the_mean_size": 6.3, "mean_absolute_difference_in_changes_between_members_as_percent_of_their_mean_size": 21.0}, "RPBE against r2SCAN": {"on_each_member's_sign": {"agree": 6, "disagree": 0}, "on_each_pair's_order": {"agree": 10, "disagree": 0, "too_close_to_tell": 5}, "mean_difference": -0.917, "mean_absolute_difference_as_percent_of_the_mean_size": 3.7, "mean_absolute_difference_in_changes_between_members_as_percent_of_their_mean_size": 15.9}}}]}